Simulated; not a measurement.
{"material": "P3₁21 BaZnO₂(10-10) on P6₃/mmc MoSe₂(0001)", "family": "junctions of semiconductors and insulators", "design": {"substrate": "MoSe2", "film": "BaZnO2", "fit": 1}, "method": "One abrupt interface between two stoichiometric slabs in vacuum, at 0 K, with the film strained to the substrate. Each crystal was relaxed beforehand in r²SCAN+rVV10 in VASP. The learned potential PET-MAD ranked its faces and endings, and with D3 chose the arrangement, and but for a ferromagnet set the film's thinning and inner displacements and each slab's far face, which DFT holds as they are. r²SCAN+rVV10 in our DFT code (PAW, 480 eV, dipole correction) relaxed up to 6 Å on each side of the interface, and the same atoms of each slab alone, for up to three pairs of endings. The values are those of the pair with the highest work of separation less what its two cuts cost in the potential. Band edges are those of the unstrained bulk crystals in HSE06, plus any spin–orbit shift from r²SCAN in VASP, lined up by the atoms' potentials in each slab's middle, and followed to the interface along any field there.", "check_against_measurements": {"summary": "The valence offsets were compared with published measurements on 103 pairs, whatever face was measured, and the conduction offsets on 40, many of them derived from measured gaps. They were 0.91 and 0.93 eV off (root mean square). Half of the valence offsets were within 0.38 eV, but 19 missed by over 1 eV, and the worst by 3.9 eV. Sorted afterwards, those with a face that is said to be made neutral by a partly filled plane, or with a warning of a field, did no better than predicting no change, and those with a gap of over 6 eV were about 1.2 eV off. The work and the dipole are unchecked. About a fifth of the library was added after this comparison: most of its magnets, ordered alloys and semimetals, every crystal of over 24 atoms, and those with Pr, Nd or a noble gas.", "properties": {"valence offset": {"bar": "missed, with a mean error in a change of 0.92 eV, against a bar of 0.35 and 1.76 for predicting no change", "least_change_taken_as_resolved": "0.95 eV"}, "conduction offset": {"bar": "missed, with a mean error in a change of 0.70 eV, against a bar of 0.35 and 1.42 for predicting no change", "least_change_taken_as_resolved": "0.95 eV"}}}, "known_limit": "Where a line on other endings gives only their values, their warnings weren't printed. Such an ending may have a field, charge in its bands, next to no gap or rearranged atoms, as about half of those in a test of junctions did.", "warnings": ["Nothing tests whether the two crystals would react, or whether this interface could be grown. Other faces, endings or oxygen contents can give very different values."], "substrate": {"formula": "MoSe2", "space_group": "P6_3/mmc", "lattice_lengths_A": [3.31, 3.31, 13.126], "face": "(0001)", "cells_in_the_ending": 1, "outer_planes_before_relaxing": "Se, Mo at 1.7 Å", "hse06_gap_eV": 1.4, "spin_orbit_coupling_included": true, "bare_ionisation_energy_eV": 5.4, "bare_electron_affinity_eV": 4.0}, "film": {"formula": "BaZnO2", "space_group": "P3_121", "lattice_lengths_A": [5.863, 5.863, 6.701], "face": "(10-10)", "cells_in_the_ending": 1, "outer_planes_before_relaxing": "ZnO, ZnO at 0.8 Å, BaO at 1.3 Å, O at 2.3 Å", "hse06_gap_eV": 3.98, "spin_orbit_coupling_included": true, "bare_ionisation_energy_eV": 6.32, "bare_electron_affinity_eV": 2.34}, "fit": "1 cell of BaZnO₂(10-10) on 4 of MoSe₂(0001), with [1-210] along [1-100], in 38.0 Å² and 96 atoms; the film is strained by −1.2% and −2.2% in the plane and +2.1% along its normal", "values": {"valence_offset_eV": -0.72, "conduction_offset_eV": 1.86, "work_of_separation_J_per_m2": 0.44, "shortest_distance_across_A": 2.64, "interface_dipole_eV": 0.21, "alignment": "straddling (type I), with the lower conduction edge in MoSe₂ and the higher valence edge in MoSe₂"}, "standard_errors": {}, "definitions": {"valence_offset_eV": "The film's valence edge less the substrate's.", "conduction_offset_eV": "The film's conduction edge less the substrate's.", "work_of_separation_J_per_m2": "The energy to part the interface into two relaxed slabs, with the film still strained.", "shortest_distance_across_A": "The shortest distance between an atom of the substrate and one of the film.", "interface_dipole_eV": "How far joining raises the film's levels against the substrate's, from where a common vacuum level puts them."}, "search": ["the learned potential PET-MAD, with D3's dispersion, relaxed 48 placings of 3 pairs of endings, and has a work of separation of 0.58 J/m² for this one", "MoSe₂ ends, before relaxing and in one cell of its face, in Se, Mo at 1.7 Å", "BaZnO₂ ends, before relaxing and in one cell of its face, in ZnO, ZnO at 0.8 Å, BaO at 1.3 Å, O at 2.3 Å"], "other_endings": ["in the same DFT with BaZnO₂ ending in O, BaZn at 0.6 Å, O at 1.3 Å, BaO at 2.3 Å, which ranks 0.07 J/m² behind: valence offset −0.49 eV, conduction offset +2.09 eV, dipole −0.55 eV and work of separation 0.41 J/m²", "in the same DFT with BaZnO₂ ending in BaO, O at 1.1 Å, BaZn at 1.8 Å, O at 2.4 Å, which ranks 0.14 J/m² behind: valence offset +0.26 eV, conduction offset +2.84 eV, dipole −1.05 eV and work of separation 0.31 J/m²"], "bonding": "shortest distance across 2.64 Å (Zn–Se, the film's atom first); contacts within 1.17 times their covalent radii and 0.7 Å of both atoms' shortest: Zn–Se 2.6 per nm² at 2.64 Å, Ba–Se 2.6 per nm² at 3.56 Å", "structure": {"cell_A": [[0.0, 5.733, 0.0], [-6.62, 0.0, 0.0], [0.0, 0.0, 60.48]], "symbols": "Se Mo Se Se Mo Se Se Mo Se Se Mo Se Se Mo Se Se Mo Se Se Mo Se Se Mo Se Se Mo Se Se Mo Se Se Mo Se Se Mo Se Se Mo Se Se Mo Se Se Mo Se Se Mo Se Ba O O Ba Zn O O Ba Zn O O Zn Ba O O Ba Zn O O Ba Zn O O Zn Ba O O Ba Zn O O Ba Zn O O Zn Ba O O Ba Zn O O Ba Zn O O Zn", "substrate_atoms": 48, "positions_from_the_learned_potential_A": [[-1.65, 0.96, 7.48], [-3.31, 1.91, 9.14], [-1.65, 0.95, 10.78], [-3.31, 1.91, 14.07], [-1.66, 0.96, 15.73], [-3.31, 1.91, 17.39], [-1.66, 0.96, 20.63], [-3.31, 1.91, 22.29], [-1.66, 0.96, 23.95], [-3.32, 1.93, 27.25], [-1.65, 0.98, 28.9], [-3.31, 1.93, 30.53], [-3.31, 3.82, 7.48], [-4.96, 4.78, 9.14], [-3.31, 3.82, 10.78], [-4.96, 4.78, 14.07], [-3.31, 3.82, 15.73], [-4.96, 4.78, 17.39], [-3.31, 3.82, 20.63], [-4.96, 4.78, 22.29], [-3.31, 3.82, 23.95], [-4.97, 4.8, 27.24], [-3.33, 3.85, 28.9], [-4.99, 4.78, 30.55], [-4.96, 0.96, 7.48], [-6.62, 1.91, 9.14], [-4.96, 0.95, 10.78], [0.0, 1.91, 14.07], [-4.96, 0.96, 15.73], [0.0, 1.91, 17.39], [-4.96, 0.96, 20.63], [0.0, 1.91, 22.29], [-4.96, 0.96, 23.95], [-0.0, 1.92, 27.23], [-4.98, 0.96, 28.91], [-0.01, 1.93, 30.56], [-6.62, 3.82, 7.48], [-1.65, 4.78, 9.14], [-6.62, 3.82, 10.78], [-1.66, 4.78, 14.07], [0.0, 3.82, 15.73], [-1.66, 4.78, 17.39], [0.0, 3.82, 20.63], [-1.66, 4.78, 22.29], [0.0, 3.82, 23.95], [-1.67, 4.8, 27.24], [-0.0, 3.83, 28.88], [-1.65, 4.79, 30.52], [-0.1, 1.25, 53.0], [-6.32, 4.65, 52.54], [-2.1, 2.29, 51.98], [-4.11, 3.95, 51.36], [-0.8, 3.67, 51.35], [-5.99, 2.23, 50.74], [-1.6, 4.37, 49.74], [-1.9, 1.28, 49.56], [-5.21, 1.41, 49.2], [-4.36, 5.45, 49.22], [-3.86, 2.6, 48.35], [-2.99, 4.31, 48.32], [-6.3, 4.12, 47.94], [-6.58, 1.49, 47.71], [-2.19, 5.15, 46.8], [-4.12, 1.17, 46.16], [-0.8, 0.74, 46.16], [-6.03, 5.15, 45.53], [-1.61, 1.5, 44.6], [-1.9, 4.12, 44.37], [-5.22, 4.31, 44.02], [-4.38, 2.6, 44.0], [-3.86, 5.48, 43.14], [-3.01, 1.45, 43.13], [-6.31, 1.25, 42.76], [-6.59, 4.36, 42.53], [-2.19, 2.29, 41.62], [-4.12, 4.04, 40.98], [-0.8, 3.61, 40.98], [-6.03, 2.28, 40.34], [-1.61, 4.36, 39.41], [-1.9, 1.26, 39.19], [-5.22, 1.44, 38.83], [-4.38, 5.47, 38.82], [-3.85, 2.63, 38.06], [-2.99, 4.32, 37.92], [-6.33, 4.12, 37.54], [-6.61, 1.48, 37.35], [-2.12, 5.08, 36.42], [-4.1, 1.15, 35.92], [-0.79, 0.79, 35.72], [-6.02, 5.18, 35.12], [-1.85, 1.69, 34.43], [-1.46, 4.08, 33.92], [-4.83, 4.36, 33.89], [-4.7, 2.53, 33.83], [-3.46, 5.32, 33.09], [-3.33, 1.44, 33.1]], "relaxed_positions_A": [[-1.65, 0.96, 7.48], [-3.31, 1.91, 9.14], [-1.65, 0.95, 10.78], [-3.31, 1.91, 14.07], [-1.66, 0.96, 15.73], [-3.31, 1.91, 17.39], [-1.66, 0.96, 20.63], [-3.31, 1.91, 22.29], [-1.66, 0.96, 23.95], [-3.31, 1.9, 27.22], [-1.64, 0.94, 28.85], [-3.3, 1.91, 30.49], [-3.31, 3.82, 7.48], [-4.96, 4.78, 9.14], [-3.31, 3.82, 10.78], [-4.96, 4.78, 14.07], [-3.31, 3.82, 15.73], [-4.96, 4.78, 17.39], [-3.31, 3.82, 20.63], [-4.96, 4.78, 22.29], [-3.31, 3.82, 23.95], [-4.96, 4.77, 27.19], [-3.32, 3.83, 28.86], [-4.98, 4.75, 30.52], [-4.96, 0.96, 7.48], [-6.62, 1.91, 9.14], [-4.96, 0.95, 10.78], [0.0, 1.91, 14.07], [-4.96, 0.96, 15.73], [0.0, 1.91, 17.39], [-4.96, 0.96, 20.63], [0.0, 1.91, 22.29], [-4.96, 0.96, 23.95], [0.01, 1.89, 27.19], [-4.97, 0.93, 28.87], [0.0, 1.91, 30.52], [-6.62, 3.82, 7.48], [-1.65, 4.78, 9.14], [-6.62, 3.82, 10.78], [-1.66, 4.78, 14.07], [0.0, 3.82, 15.73], [-1.66, 4.78, 17.39], [0.0, 3.82, 20.63], [-1.66, 4.78, 22.29], [0.0, 3.82, 23.95], [-1.66, 4.77, 27.19], [0.0, 3.8, 28.83], [-1.64, 4.76, 30.5], [-0.12, 1.29, 53.02], [-6.33, 4.69, 52.56], [-2.11, 2.33, 52.0], [-4.12, 3.99, 51.38], [-0.81, 3.71, 51.37], [-6.0, 2.27, 50.76], [-1.61, 4.41, 49.76], [-1.91, 1.32, 49.57], [-5.22, 1.45, 49.22], [-4.38, 5.49, 49.24], [-3.87, 2.64, 48.36], [-3.01, 4.35, 48.34], [-6.31, 4.16, 47.96], [-6.59, 1.53, 47.72], [-2.21, 5.19, 46.82], [-4.14, 1.21, 46.18], [-0.82, 0.78, 46.18], [-6.05, 5.19, 45.54], [-1.63, 1.54, 44.61], [-1.92, 4.16, 44.39], [-5.23, 4.35, 44.03], [-4.4, 2.64, 44.02], [-3.88, 5.52, 43.16], [-3.02, 1.49, 43.15], [-6.32, 1.29, 42.78], [-6.61, 4.4, 42.55], [-2.21, 2.33, 41.63], [-4.14, 4.08, 41.0], [-0.82, 3.65, 40.99], [-6.05, 2.32, 40.36], [-1.63, 4.4, 39.43], [-1.92, 1.3, 39.2], [-5.23, 1.48, 38.85], [-4.4, 5.51, 38.84], [-3.87, 2.66, 38.04], [-3.0, 4.36, 37.95], [-6.34, 4.16, 37.6], [-6.61, 1.52, 37.35], [-2.15, 5.11, 36.41], [-4.13, 1.2, 35.94], [-0.81, 0.81, 35.75], [-6.03, 5.17, 35.13], [-1.84, 1.65, 34.4], [-1.53, 4.09, 33.99], [-4.85, 4.42, 33.87], [-4.61, 2.58, 33.79], [-3.5, 5.31, 32.93], [-3.3, 1.42, 33.09]], "largest_force_eV_per_A": 0.058}, "run_times": ["structure search with the learned potential PET-MAD and D3 (96 atoms): 253 s on 16 vCPUs (AMD EPYC).", "r²SCAN+rVV10 potentials and edges of a bulk crystal in our DFT code, 2 runs (6 to 12 atoms): 5 to 10 s each on 16 vCPUs (AMD EPYC, Intel Xeon).", "HSE06 band edges of a bulk crystal in our DFT code, 2 runs (6 to 12 atoms): 9 to 13 s each on 16 vCPUs (AMD EPYC).", "r²SCAN+rVV10 relaxation of a slab in our DFT code, 7 runs (48 to 96 atoms): 41 to 1,298 s each on 16 vCPUs (AMD EPYC, Intel Xeon).", "r²SCAN+rVV10 single point of a slab in our DFT code, 7 runs (48 to 96 atoms): 22 to 210 s each on 16 vCPUs (AMD EPYC, Intel Xeon)."]}